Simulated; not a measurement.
{"formula": "CsRaPSe4", "space_group": "P2_1/m", "property": "Bader charges", "method": {"name": "r²SCAN+rVV10, with Bader's analysis of the density", "program": "our DFT code", "known_error": "In our tests on over 100 crystals, our DFT code's and VASP's mean charges of an element differed by 0.01 e in the median, and by about 0.3 e at most, in perchlorates, where our DFT code's match a calculation with all the electrons."}, "notes": ["Sites are numbered by element in the order of the structure's list, and are given only where an element's atoms differ by 0.05 e or more.", "A Bader charge is not an oxidation state: in a salt it's usually smaller, and in an alloy it also counts how the atoms share the space.", "Our own script averages the atoms' charges, and gives any maximum of the density on a bond between two like atoms of a non-metal or metalloid to those atoms.", "The values leave out spin–orbit coupling.", "The remaining notes are on the crystal's structure and ground state.", "Nearly all the compounds of Ra from which the hull is built are copies of like elements' compounds, so a missing competing phase is likelier than usual.", "The gap in r²SCAN+rVV10 is typically 20 to 30% too narrow, by our tests."], "structure": {"cell": {"a": 6.929, "b": 7.202, "c": 10.021, "beta": 109.18}, "sites": [["Cs", "2e", 0.1708, 0.25, 0.4094], ["Ra", "2e", 0.2798, 0.25, 0.9673], ["P", "2e", 0.6639, 0.25, 0.7843], ["Se", "2e", 0.8178, 0.25, 0.0201], ["Se", "2e", 0.8828, 0.25, 0.6693], ["Se", "4f", 0.4696, 0.0007, 0.7341]], "relaxed_in": "r²SCAN+rVV10", "starting_structure": "a guess, made by putting other elements into another crystal's structure, with its cell estimated from like compounds, by learned potentials and a fit to DFT's volumes"}, "values": {"mean_charges_e": {"Cs": 0.82, "Ra": 1.5, "P": 0.54, "Se": -0.72}, "charges_of_unlike_sites_e": {"Se1": -0.79, "Se2": -0.69, "Se3": -0.69}, "mean_basin_volumes_Å3": {"Cs": 39.6, "Ra": 31.2, "P": 14.6, "Se": 37.7}}, "ground_state": {"method": "r²SCAN+rVV10", "program": "our DFT code", "energy_above_hull_meV_per_atom": 0, "magnetic_order": "none"}, "run_times": {"this_property": ["Our DFT code, r²SCAN+rVV10 single point with Bader charges (14 atoms, 90 k-points): 35 s on 16 vCPUs (Intel Xeon)."]}}